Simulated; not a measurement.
{"formula": "SnP15", "space_group": "P-1", "property": "plasma frequency and Fermi velocity", "method": {"name": "r²SCAN+rVV10", "program": "The DFT code and BoltzTraP2 26.3.1", "known_error": "In our tests on 28 metals, its plasma frequencies missed the measured ones by 13% in the median and were mostly too high, most of all in the magnets Fe and FeSn, at 1.7 and 2.6 times the measured."}, "notes": ["BoltzTraP2 interpolated the bands from 442 irreducible k-points. The sums over the Fermi surface are at 300 K, without spin–orbit coupling. The plasma frequency is Drude's, unscreened. All electrons are taken to have one mean free path λ, which isn't calculated. Correlations that make electrons heavier are left out."], "caution": "The crystal's structure or ground state is in some doubt; see the notes after the results.", "values": {"plasma_frequency_eV": 1.49, "rms_fermi_velocity_1e5_m_per_s": 3.87, "resistivity_times_mean_free_path_1e-16_ohm_m2": 89.6, "lowest_plasma_frequency_eV": 0.6, "highest_plasma_frequency_eV": 2.4, "resistivity_times_mean_free_path_along_best_axis_1e-16_ohm_m2": 35.9, "resistivity_times_mean_free_path_along_worst_axis_1e-16_ohm_m2": 439}, "structure": {"cell": {"a": 6.788, "b": 10.26, "c": 11.355, "alpha": 96.81, "beta": 102.69, "gamma": 114.33}, "sites": [["Sn", "2i", 0.2819, 0.2972, 0.0006], ["P", "2i", 0.0655, 0.4725, 0.7603], ["P", "2i", 0.1536, 0.2921, 0.3634], ["P", "2i", 0.1201, 0.6324, 0.1097], ["P", "2i", 0.0158, 0.7992, 0.8384], ["P", "2i", 0.206, 0.5207, 0.3915], ["P", "2i", 0.1447, 0.8003, 0.5688], ["P", "2i", 0.1518, 0.0135, 0.6399], ["P", "2i", 0.2544, 0.8443, 0.2508], ["P", "2i", 0.2713, 0.7047, 0.8626], ["P", "2i", 0.258, 0.0272, 0.841], ["P", "2i", 0.4119, 0.5775, 0.1361], ["P", "2i", 0.4264, -0.0003, 0.1475], ["P", "2i", 0.5219, 0.6241, 0.3379], ["P", "2i", 0.4254, 0.7886, 0.716], ["P", "2i", 0.5372, 0.8436, 0.3988]], "relaxed_in": "r²SCAN+rVV10", "starting_structure": "a guess, made by putting other elements into another crystal's structure, and relaxing or resizing it with learned potentials"}, "ground_state": {"method": "r²SCAN+rVV10", "program": "dft", "energy_above_hull_meV_per_atom": 58, "magnetic_order": "none"}, "notes_on_the_results": {"notes": ["The plasma frequency is 2.40 eV at 4° from a, 0.74 at 12° from [01−1] and 0.60 at 17° from [111], with a root mean square of 1.49. On their own k-mesh, these sums have 0.12 states per eV and atom at the Fermi level.", "The resistivity times λ is 35.9 × 10⁻¹⁶ Ω m² at 2° from a, 298 at 13° from [01−1] and 439 at 20° from [111], with a harmonic mean of 89.6.", "The remaining notes are on the crystal's structure and ground state.", "The crystal's relaxation moved far from the starting structure.", "The ground state's Fermi level lies about 0.7 eV above a gap of about 0.4 eV, with 2 electrons between them for every 32 atoms."]}, "run_times": {"this_property": ["r²SCAN+rVV10 single point with band energies, 5 runs (32 atoms, 72 k-points): from 29 s (bands at 62 k-points) to 77 s (bands at 442 k-points) on 16 vCPUs (AMD EPYC), summing to 4.2 min.", "BoltzTraP2, band interpolation and Boltzmann transport, 3 runs (32 atoms, 5 bands): from 2 s (62 irreducible k-points) to 3 s (442 irreducible k-points) on 4 vCPUs (AMD EPYC), summing to 7 s.", "Together these used 68 vCPU-minutes."]}}